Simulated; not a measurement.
{"capacitor": "A film of wurtzite Al₀.₆₇Sc₀.₃₃N (0001), 8 cation planes thick, at the polar bulk's lattice, between Ir(111) electrodes, polarised upwards, with one N vacancy in the outermost layer at the bottom face", "model": "It's a periodic stack at 0 K, which starts as one domain with abrupt, coherent interfaces, though the search may move their outermost anions. One slab of the electrode joins the film's top to the next image's bottom, which shorts the capacitor. The cell's area is 55.3 Å², each plane has 6 of the film's cations, and the electrodes are strained onto it. The alloy is one ordered arrangement, with the same composition in every layer, and its rarer cations in zigzag chains of neighbours across the film, so its gap can differ from a random alloy's. Unless a change is named, the film starts stoichiometric, in whole bilayers. Polarisation is counted from the flat, layered form's, so it points to the metal-polar face.", "method": "Plane-wave PAW DFT in VASP 6.6.1 at 520 eV, with 3 irreducible k-points, Gaussian smearing of 0.15 eV and no spin. For each face the learned potential PET-MAD proposed structures, from a basin-hopping search of the registry and the outermost atoms' places, at one orientation of the electrode. Where it found several low ones, they were ranked by three DFT steps each, in a film of 6 cation planes whose middle was held as in the bulk. The whole stack's atoms and its third cell vector were then relaxed in r²SCAN+rVV10, with PET-MAD proposing the steps. Every other method is a single point on that structure. In that relaxed stack PET-MAD tried 6 anions to take. After three DFT steps its best starts had 0.00 eV, 0.58 eV, 0.01 eV and 0.00 eV (from the unrelaxed site) over the one that was relaxed in r²SCAN+rVV10, as a neutral cell. The defect repeats every 55 Å² (1.8×10¹⁴ cm⁻²), with its nearest image 5.6 Å away. A defect can trade electrons with the electrodes, and a charged one is then a sheet of charge, which can cost more than a dilute one would. The N goes to N₂ at 0 K, with no zero-point energy or correction of the molecule's binding. Where atoms took each other's sites, the defect is given where it ended. The emptied site is carried with the cation planes beside it. The bands' shifts are those of the electrostatic potential at the cations. A barrier is the distance from the Fermi level to the film's band edge, extrapolated to its outermost cations along the straight line of the electrostatic potential at its middle's atoms, whose slope is the field. In a polar (001) fluorite that line is fitted with a tail from each face, which falls to 31% a plane, so its field is the one that the middle would have without the faces' distortions. r²SCAN+rVV10's edges are those of a crystal that repeats the film's middle, on a Γ-centred mesh and without spin–orbit coupling. A layer's offset is null where it lacks a fifth or more of the bulk's anions.", "known_errors": "These energies have no measured values to be checked against. Faces of nearly the same energy can have very different barriers, and the search can miss a lower one. Between HfO₂, Hf₀.₅Zr₀.₅O₂ and ZrO₂ on one electrode, beyond the usual shift between those films, 30% of the barriers differed by over 0.25 eV (14% of their mean), and the worst by 2.5 eV, which can reverse the change on switching. So such a difference may come from the face that was found, and not from the film or electrode.", "numerical_checks": "The relaxation took 4 DFT points, and left a largest force of 0.021 eV/Å. A single point with spin ended with no moment over 0.05 µB.", "the_film's_bulk": {"lattice": "stress-free", "atoms_in_its_cell": 12, "that_cell's_r²SCAN+rVV10_edges_A": [5.636, 5.657, 4.96], "angles_deg": [90.0, 90.0, 119.9], "gaps_eV": {"r²SCAN+rVV10": 3.28, "PBEsol": 2.8, "LDA": 2.75, "RPBE": 2.94, "TASK": 3.93, "HSE06": 4.2}, "the_polar_phase's_r²SCAN+rVV10_polarisation_across_the_film_uC_per_cm2": 106.3, "its_PBEsol_optical_permittivity": 5.7}, "the_electrodes": {"crystal": "fcc Ir", "face": "Ir(111)", "r²SCAN+rVV10_bulk_a_b_c_A": [3.847, 3.847, 3.847], "principal_strains_to_fit_the_film_percent": [4.1, 3.6], "atomic_planes": 5, "atoms_in_its_first_plane": {"Ir": 8}}, "energy_to_make_it_eV": {"r²SCAN+rVV10": 1.76, "PBEsol": 1.56, "LDA": 1.91, "RPBE": 1.08, "the_methods_agree_in_sign": "yes", "PBEsol_on_a_finer_k-mesh": 1.56}, "without_the_defect": {"outcome": "It stays polar, with 101% of the bulk's polarisation across its middle.", "r²SCAN+rVV10_barriers_at_the_bottom_and_top_eV": {"for_electrons": [1.74, 1.99], "for_holes": [1.58, 1.32]}, "r²SCAN+rVV10_upward_field_MV_per_cm": 1.5}, "r²SCAN+rVV10_surroundings": {"the_emptied_site": {"height_above_the_bottom_cation_plane_A": -0.51, "its_nearest_atoms_before_A": "Al 1.84; Al 1.85; Ir 2.10; Sc 2.17; N 2.99", "and_after_A": "Ir 1.71; Al 1.77; Al 1.80; Sc 2.30; N 2.85; N 2.90; Ir 2.93"}, "electrons_that_the_electrode's_own_atoms_gain_at_the_bottom_and_top_by_Bader": [1.51, -0.01], "cation_planes_from_the_bottom": {"height_A": [0.0, 2.5, 4.99, 7.47, 9.95, 12.43, 14.93, 17.47], "cations'_offset_above_their_layer's_anions_A": [0.38, 0.51, 0.51, 0.51, 0.51, 0.51, 0.53, 0.55], "that_offset_in_the_bulk_A": [0.5, 0.5, 0.5, 0.5, 0.5, 0.5, 0.5, 0.5], "states_at_the_Fermi_level_per_eV_and_cation": [0.039, 0.0029, 0.00055, 9.8e-05, 0.00025, 0.00097, 0.0083, 0.029], "cations'_mean_Bader_charge_e": [2.17, 2.23, 2.23, 2.23, 2.23, 2.23, 2.22, 2.17], "that_offset_without_the_defect_A": [0.47, 0.52, 0.51, 0.51, 0.51, 0.51, 0.52, 0.54], "the_defect's_shift_of_the_bands_against_the_Fermi_level_eV": [-0.29, -0.11, -0.04, -0.03, -0.04, -0.03, -0.02, -0.01]}}, "r²SCAN+rVV10_structure": {"formula": "Sc16N47Al32Ir40", "cell_A": [[5.636, 0.0, 0.0], [0.0, 9.81, 0.0], [2.894, -3.115, 30.993]], "only_these_atoms_are_printed": "those within 4.5 Å of the defect", "the_emptied_site_x_y_z_A": [1.76, 3.06, -0.51], "atoms_x_y_z_A": "Ir 2.79 3.14 -4.63; Ir 5.58 3.22 -4.59; Ir 5.57 9.73 -2.70; Ir 2.74 4.81 -2.64; Ir 4.26 2.26 -2.46; Ir 2.59 9.80 -2.42; Ir 5.47 4.85 -2.41; Ir 1.47 2.59 -2.12; N 1.77 6.79 -0.45; N 4.51 1.86 -0.43; N 5.00 4.93 -0.26; N 2.09 9.78 -0.24; Sc 2.87 5.04 -0.12; Sc 5.57 0.00 -0.11; Al 0.04 3.22 -0.03; Al 2.75 1.67 -0.02; Al 0.05 6.60 0.14; N 0.18 3.12 1.86; N 2.91 1.86 1.87; N 2.71 4.95 2.08; N 5.50 0.02 2.10; Sc 1.95 0.06 2.42; Sc 4.81 4.90 2.43; Al 4.71 1.71 2.47; Al 1.91 3.28 2.53"}, "run_times": ["r²SCAN+rVV10 relaxation of the film's bulk crystal in VASP (12 atoms): 1,844 s on 32 vCPUs (AMD EPYC).", "r²SCAN+rVV10, PBEsol, LDA, RPBE, TASK band edges of the film's bulk crystal in VASP (12 atoms): 82 s on 32 vCPUs (Intel Xeon).", "HSE06 band edges of the film's bulk crystal in VASP (12 atoms): 927 s on 32 vCPUs (AMD EPYC).", "r²SCAN+rVV10 Berry phases and PBEsol optical permittivity of the film's bulk crystal in VASP (12 atoms): 672 s on 32 vCPUs (AMD EPYC).", "r²SCAN+rVV10 relaxation of an electrode's bulk crystal in VASP (4 atoms): 359 s on 16 vCPUs (AMD EPYC).", "r²SCAN+rVV10 relaxation and single points of a molecule in VASP (2 atoms): 178 s on 16 vCPUs (AMD EPYC).", "search for an interface's structure with the learned potential PET-MAD, 2 runs (88 atoms): 333 to 373 s each on 32 vCPUs (AMD EPYC, Intel Xeon).", "first relaxation of a capacitor with the learned potential PET-MAD, 7 runs (112 to 136 atoms): 15 to 21 s each on 8 vCPUs (AMD EPYC, Intel Xeon).", "r²SCAN+rVV10 relaxation of a capacitor in VASP, with steps from PET-MAD, 11 runs (112 to 136 atoms): 1,140 to 2,958 s each on 32 vCPUs (AMD EPYC, Intel Xeon).", "search for a defect's site with the learned potential PET-MAD (136 atoms): 68 s on 32 vCPUs (Intel Xeon).", "r²SCAN+rVV10 single point of a capacitor in VASP, with Bader charges by critic2, 2 runs (135 to 136 atoms): 922 to 1,012 s each on 32 vCPUs (AMD EPYC, Intel Xeon).", "PBEsol, LDA, RPBE single points of a capacitor in VASP, 2 runs (135 to 136 atoms): 1,057 to 1,276 s each on 32 vCPUs (AMD EPYC).", "PBEsol single point of a capacitor in VASP, 2 runs (135 to 136 atoms): 1,237 to 1,263 s each on 32 vCPUs (Intel Xeon).", "r²SCAN+rVV10 single point of a capacitor with spin in VASP, 2 runs (135 to 136 atoms): 1,452 to 1,967 s each on 32 vCPUs (AMD EPYC, Intel Xeon).", "TASK single point of a capacitor in VASP (136 atoms): 860 s on 32 vCPUs (Intel Xeon).", "r²SCAN+rVV10 band edges and Berry phase of a crystal that repeats the film's middle in VASP (12 atoms): 111 s on 32 vCPUs (Intel Xeon)."]}